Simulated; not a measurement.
{"material": "P-4m2 HgCdTe₂(001) [zincblende (100)] on Fm-3m PbTe(100)", "family": "junctions of semiconductors and insulators", "design": {"substrate": "PbTe", "film": "HgCdTe2", "fit": 1}, "method": "One abrupt interface between two stoichiometric slabs in vacuum, at 0 K, with the film strained to the substrate. Indices are on the axes of each space group's standard setting. Each crystal was relaxed beforehand in r²SCAN+rVV10 in VASP. The learned potential PET-MAD ranked its faces and endings, and with D3 chose the arrangement, and but for magnetic metals and some other magnets set the film's thinning and inner displacements and each slab's far face, which DFT holds as they are. r²SCAN+rVV10 in our DFT code (PAW, 480 eV, dipole correction) relaxed up to 6 Å on each side of the interface, and the same atoms of each slab alone, for up to three pairs of endings. The values are those of the pair with the highest work of separation less the cost of its two cuts, which is the potential's less what the bare slabs gain in DFT. Band edges are those of the unstrained bulk crystals in HSE06, plus any spin–orbit shift, lined up by the atoms' potentials in each slab's middle, and followed to the interface along any field there. The spin–orbit shifts of PbTe and HgCdTe₂ are HSE06's own, on that build. They're how far the whole zone's edges move, against the mean potential, when the coupling is turned on.", "check_against_measurements": {"summary": "The valence offsets were compared with published measurements on 103 pairs, whatever face was measured, and the conduction offsets on 40, many of them derived from measured gaps. They were 0.91 and 0.93 eV off (root mean square). Half of the valence offsets were within 0.38 eV, but 19 missed by over 1 eV, and the worst by 3.9 eV. Sorted afterwards, those with a face that is said to be made neutral by a partly filled plane, or with a warning of a field, did no better than predicting no change, and those with a gap of over 6 eV were about 1.2 eV off. The work and the dipole are unchecked. About a fifth of the library was added after this comparison: most of its magnets, ordered alloys and semimetals, every crystal of over 24 atoms, and those with Pr, Nd or a noble gas.", "properties": {"valence offset": {"bar": "missed, with a mean error in a change of 0.92 eV, against a bar of 0.35 and 1.76 for predicting no change", "least_change_taken_as_resolved": "0.95 eV"}, "conduction offset": {"bar": "missed, with a mean error in a change of 0.70 eV, against a bar of 0.35 and 1.42 for predicting no change", "least_change_taken_as_resolved": "0.95 eV"}}}, "known_limit": "Our DFT code often warns that a k-mesh, which is shifted off Γ, lacks the crystal's symmetry. For 107 bulk crystals with that warning, the HSE06 gaps were within 0.1 eV of VASP's. Its effect on the slabs is untested.", "warnings": ["Under this face, HgCdTe₂'s ordered cell has planes with unlike shares of Hg and Cd, where a random alloy's are alike. So its bare levels and the values belong to this ordering and ending, and needn't be the alloy's.", "HgCdTe₂ is a small ordered cell, which stands for a crystal whose mixed atoms are usually disordered. Its gap and band edges may differ from a random one's by a few tenths of an eV.", "Nothing tests how far the two crystals would react in time, or whether this interface could be grown. Other faces, endings or oxygen contents can give very different values."], "caution": "Some of these results are doubtful; see the notes after them.", "substrate": {"formula": "PbTe", "space_group": "Fm-3m", "lattice_lengths_A": [6.508, 6.508, 6.508], "face": "(100)", "cells_in_the_ending": 1, "outer_planes_before_relaxing": "PbTe, PbTe at 3.3 Å", "on_the_relaxed_bare_face": "each element's outermost atom lies at a depth of 0.0 Å for Te and 0.2 Å for Pb", "hse06_gap_eV": 0.2, "r2scan_rvv10_gap_without_spin_orbit_coupling_eV": 1.03, "spin_orbit_coupling_included": true, "bare_ionisation_energy_eV": 4.7, "bare_electron_affinity_eV": 4.5}, "film": {"formula": "HgCdTe2", "space_group": "P-4m2", "lattice_lengths_A": [4.609, 4.609, 6.555], "face": "(001)", "cells_in_the_ending": 2, "outer_planes_before_relaxing": "Hg, Te₂ at 1.6 Å", "on_the_relaxed_bare_face": "each element's outermost atom lies at a depth of 0.0 Å for Hg, 0.1 Å for Te and 1.8 Å for Cd", "note": "The lattice lengths are the unstrained crystal's, and the bare levels the strained film's.", "hse06_gap_eV": 0.38, "r2scan_rvv10_gap_without_spin_orbit_coupling_eV": 0.29, "spin_orbit_coupling_included": true, "bare_ionisation_energy_eV": 4.99, "bare_electron_affinity_eV": 4.6}, "fit": "2 cells of HgCdTe₂(001) on 2 of PbTe(100), with [110] along [001], in 42.4 Å² and 60 atoms; the film is strained by −0.2% and −0.2% in the plane and +0.3% along its normal", "values": {"valence_offset_eV": -0.39, "conduction_offset_eV": -0.21, "work_of_separation_J_per_m2": 0.46, "shortest_distance_across_A": 3.36, "interface_dipole_eV": -0.1, "alignment": "a broken gap (type III), with the lower conduction edge in HgCdTe₂ and the higher valence edge in PbTe"}, "standard_errors": {"valence_offset_eV": 0.2, "conduction_offset_eV": 0.2, "interface_dipole_eV": 0.2}, "definitions": {"valence_offset_eV": "The film's valence edge less the substrate's.", "conduction_offset_eV": "The film's conduction edge less the substrate's.", "work_of_separation_J_per_m2": "The energy to part the interface into two relaxed slabs, with the film still strained.", "shortest_distance_across_A": "The shortest distance between an atom of the substrate and one of the film.", "interface_dipole_eV": "How far joining raises the film's levels against the substrate's, from where a common vacuum level puts them.", "standard_errors": "Rough allowances for tied endings, a field in a slab, charge in r²SCAN's bands or a semimetal's gap on the k-mesh. They aren't statistical, and leave out the method's own error."}, "search": ["the learned potential PET-MAD, with D3's dispersion, relaxed 32 placings, and has a work of separation of 0.47 J/m² for this one", "PbTe ends, before relaxing and in one cell of its face, in PbTe, PbTe at 3.3 Å", "HgCdTe₂(001) is made neutral by a partly filled outer plane, and ends, before relaxing and in 2 cells of its face, in Hg, Te₂ at 1.6 Å", "HgCdTe₂'s indices are on its ordered cell's axes, and its (001) is the (100) face of its parent zincblende"], "other_endings": [], "bonding": "shortest distance across 3.36 Å (Te–Pb, the film's atom first); contacts within 1.17 times their covalent radii and 0.7 Å of both atoms' shortest: none", "structure": {"cell_A": [[4.602, 4.602, 0.0], [-4.602, 4.602, 0.0], [0.0, 0.0, 60.48]], "symbols": "Pb Te Pb Te Pb Te Pb Te Pb Te Pb Te Pb Te Pb Te Pb Te Pb Te Pb Te Pb Te Pb Te Pb Te Hg Te Te Cd Cd Te Te Hg Hg Te Te Cd Cd Te Te Hg Hg Te Te Cd Cd Te Te Hg Hg Te Te Cd Cd Te Te Hg", "substrate_atoms": 28, "positions_from_the_learned_potential_A": [[-0.01, 0.01, 7.39], [2.3, 2.3, 7.24], [-2.3, 6.9, 10.36], [-0.0, 9.2, 10.46], [0.0, 0.0, 13.75], [2.3, 2.3, 13.75], [2.3, 2.3, 17.01], [0.0, 0.0, 17.01], [0.0, 0.0, 20.26], [2.3, 2.3, 20.26], [2.24, 2.3, 23.64], [-0.01, 9.17, 23.49], [-0.01, 9.03, 26.68], [2.22, 2.29, 26.8], [-0.01, 4.61, 7.39], [2.3, 6.9, 7.24], [-2.3, 2.3, 10.36], [-0.0, 4.6, 10.46], [0.0, 4.6, 13.75], [2.3, 6.9, 13.75], [2.3, 6.9, 17.01], [0.0, 4.6, 17.01], [0.0, 4.6, 20.26], [2.3, 6.9, 20.26], [-2.26, 2.3, 23.64], [-0.01, 4.62, 23.5], [-0.01, 4.76, 26.68], [-2.25, 2.29, 26.8], [-0.03, 6.88, 53.24], [1.93, 2.29, 53.12], [-2.0, 2.29, 53.12], [2.27, 4.59, 51.42], [-2.33, 4.59, 51.42], [4.57, 4.57, 49.78], [-0.03, 4.6, 49.78], [-0.04, 6.89, 48.13], [-0.04, 2.28, 48.13], [2.26, 2.28, 46.48], [2.26, 6.89, 46.48], [2.26, 4.58, 44.85], [-2.34, 4.58, 44.85], [4.57, 4.58, 43.21], [-0.04, 4.58, 43.21], [-0.04, 6.89, 41.56], [-0.04, 2.28, 41.56], [2.26, 2.28, 39.91], [2.26, 6.89, 39.91], [2.26, 4.58, 38.27], [-2.34, 4.58, 38.27], [4.57, 4.58, 36.64], [-0.04, 4.58, 36.64], [-0.04, 6.89, 34.98], [-0.04, 2.28, 34.98], [2.25, 2.28, 33.31], [2.28, 6.88, 33.3], [2.27, 4.57, 31.7], [-2.33, 4.58, 31.71], [-0.03, 8.85, 30.0], [-0.03, 4.91, 30.0], [-0.04, 2.28, 29.62]], "relaxed_positions_A": [[-0.01, 0.01, 7.39], [2.3, 2.3, 7.24], [-2.3, 6.9, 10.36], [-0.0, 9.2, 10.46], [0.0, 0.0, 13.75], [2.3, 2.3, 13.75], [2.3, 2.3, 17.01], [0.0, 0.0, 17.01], [0.0, 0.0, 20.26], [2.3, 2.3, 20.26], [2.23, 2.29, 23.61], [-0.01, 9.17, 23.51], [-0.01, 9.07, 26.65], [2.2, 2.29, 26.83], [-0.01, 4.61, 7.39], [2.3, 6.9, 7.24], [-2.3, 2.3, 10.36], [-0.0, 4.6, 10.46], [0.0, 4.6, 13.75], [2.3, 6.9, 13.75], [2.3, 6.9, 17.01], [0.0, 4.6, 17.01], [0.0, 4.6, 20.26], [2.3, 6.9, 20.26], [-2.24, 2.29, 23.6], [-0.01, 4.62, 23.51], [-0.01, 4.72, 26.65], [-2.23, 2.29, 26.83], [-0.03, 6.88, 53.19], [1.94, 2.29, 53.07], [-2.0, 2.29, 53.08], [2.28, 4.59, 51.37], [-2.33, 4.59, 51.38], [4.58, 4.57, 49.74], [-0.03, 4.6, 49.74], [-0.03, 6.88, 48.09], [-0.03, 2.28, 48.09], [2.27, 2.28, 46.44], [2.27, 6.88, 46.44], [2.27, 4.58, 44.8], [-2.33, 4.58, 44.8], [4.57, 4.58, 43.16], [-0.03, 4.58, 43.16], [-0.03, 6.88, 41.51], [-0.03, 2.28, 41.51], [2.27, 2.28, 39.86], [2.27, 6.88, 39.86], [2.27, 4.58, 38.23], [-2.33, 4.58, 38.23], [4.57, 4.58, 36.59], [-0.03, 4.58, 36.59], [-0.03, 6.88, 34.94], [-0.03, 2.28, 34.94], [2.26, 2.28, 33.3], [2.29, 6.88, 33.3], [2.27, 4.58, 31.66], [-2.33, 4.58, 31.66], [-0.03, 8.85, 30.0], [-0.03, 4.92, 30.0], [-0.04, 2.28, 29.5]], "largest_force_eV_per_A": 0.05}, "notes_on_the_results": {"warnings": ["Spin–orbit coupling may close or invert PbTe's gap, so its edges may be out by a few tenths of an eV.", "HgCdTe₂'s bare levels, and so the dipole, are those of its partly filled plane, and may be far from a real surface's. So may the line-up, where the crystals hardly bond.", "In r²SCAN's narrower gaps the two crystals' bands overlap, so charge that passes between them may make the offsets too small.", "Alone, the slab of HgCdTe₂ has rearranged, moving an atom of Hg by 1.5 Å, much as in the joined cell. Its bare levels are that slab's, and the work is measured against it.", "The comparison with measurements had no search of the whole zone, and took every spin–orbit shift from r²SCAN, so it doesn't test how the edges of PbTe and HgCdTe₂ are found here."]}, "run_times": ["structure search with the learned potential PET-MAD and D3 (60 atoms): 111 s on 16 vCPUs (AMD EPYC).", "r²SCAN+rVV10 potentials and edges of a bulk crystal in our DFT code, 2 runs (2 to 4 atoms): 4 to 8 s each on 16 vCPUs (AMD EPYC, Intel Xeon).", "HSE06 band edges of a bulk crystal in our DFT code, 2 runs (2 to 4 atoms): 7 to 8 s each on 16 vCPUs (AMD EPYC).", "r²SCAN+rVV10 relaxation of a slab in our DFT code, 3 runs (28 to 60 atoms): 28 to 408 s each on 16 vCPUs (AMD EPYC, Intel Xeon).", "r²SCAN+rVV10 single point of a slab in our DFT code, 3 runs (28 to 60 atoms): 14 to 100 s each on 16 vCPUs (AMD EPYC, Intel Xeon).", "HSE06 band edges of PbTe, at listed points and over the zone, in our DFT code (2 atoms): 8 s on 16 vCPUs (AMD EPYC).", "HSE06 band edges of PbTe over the zone, without and with spin–orbit coupling, each started from r²SCAN, in our DFT code (2 atoms): 23 s on 16 vCPUs (Intel Xeon).", "HSE06 band edges of HgCdTe₂, at listed points and over the zone, in our DFT code (4 atoms): 13 s on 16 vCPUs (AMD EPYC).", "HSE06 band edges of HgCdTe₂ over the zone, without and with spin–orbit coupling, each started from r²SCAN, in our DFT code (4 atoms): 36 s on 16 vCPUs (Intel Xeon)."]}